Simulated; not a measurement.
{"formula": "GaSnO(BO3)", "space_group": "Pnma", "property": "effective masses", "method": {"name": "r²SCAN without spin–orbit coupling or phonons, as the bare bands' conductivity masses, averaged over each edge's carriers at 300 K", "program": "The DFT code and BoltzTraP2 26.3.1", "known_error": "In our tests against HSE06 with spin–orbit coupling, r²SCAN's mean masses were 8% off for the electrons of 12 semiconductors and 13% off for the holes of nine, which were mostly too light."}, "notes": ["A carrier's mass is the harmonic mean over directions.", "The distance to the next band is the least at one k-point, among the states within 0.1 eV of the edge.", "Coordinates of k are in the reciprocal axes of the conventional cell.", "The remaining notes are on the crystal's structure and ground state.", "The gap in r²SCAN is typically 20 to 30% too narrow, by our tests."], "structure": {"cell": {"a": 7.317, "b": 5.842, "c": 7.918}, "sites": [["Ga", "4a", 0, 0, 0], ["Sn", "4c", 0.0953, 0.25, 0.3589], ["B", "4c", 0.278, 0.25, 0.7699], ["O", "4c", 0.1655, 0.25, 0.908], ["O", "4c", 0.4018, 0.25, 0.3738], ["O", "8d", 0.1637, 0.5456, 0.2001]], "relaxed_in": "r²SCAN", "starting_structure": "a guess, made by putting other elements into another crystal's structure, and relaxing or resizing it with learned potentials"}, "values": {"electron_mass_mₑ": 0.84, "electron_masses_by_direction_mₑ": {"along b": 0.47, "along c": 0.88, "along a": 3.4}, "electron_density_of_states_mass_mₑ": 5.6, "effective_density_of_conduction_states_at_300_K_per_cm3": 3.3e+20, "conduction_bottom_at": "near k = (0, 0.2, 0.25)", "distance_to_the_next_conduction_band_eV": 0.0, "hole_mass_mₑ": 1.8, "hole_masses_by_direction_mₑ": {"along c": 1.0, "along b": 2.8, "along a": 2.8}, "hole_density_of_states_mass_mₑ": 2.1, "effective_density_of_valence_states_at_300_K_per_cm3": 7.6e+19, "valence_top_at": "Γ", "distance_to_the_next_valence_band_eV": 0.23}, "ground_state": {"method": "r²SCAN", "program": "dft", "energy_above_hull_meV_per_atom": 0, "magnetic_order": "none"}, "run_times": {"this_property": ["r²SCAN single point with band energies, 6 runs (28 atoms, 36 k-points): from 15 s (bands at 39 k-points) to 31 s (bands at 220 k-points) on 16 vCPUs (AMD EPYC), summing to 2.4 min.", "r²SCAN single point with band energies (28 atoms, 36 k-points, bands at 1 k-point): 15 s on 4 vCPUs (AMD EPYC).", "BoltzTraP2, band interpolation and Boltzmann transport (28 atoms, 4 bands, 738 irreducible k-points): 16 s on 4 vCPUs (AMD EPYC).", "Together these used 41 vCPU-minutes."]}}